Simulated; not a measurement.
{"formula": "Ca5As3F", "space_group": "I4/mcm", "property": "band gap", "method": {"name": "HSE06, without phonons or spin–orbit coupling, but for the values that name the coupling", "program": "dft", "known_error": "In our tests on 150 semiconductors to which it gave 1 to 4 eV, HSE06 missed the measured gap by 0.3 eV on average, and was up to about 1 eV too narrow in ionic ones."}, "notes": ["In our tests on 16 gaps under 4 eV, HSE06 with the coupling was 0.2 eV narrower than measured on average, and it can be 1 eV narrower in an ionic crystal."], "values": {"band_gap_eV": 1.51, "gap_type": "direct", "valence_top_at": "Γ", "conduction_bottom_at": "Γ", "least_direct_gap_eV": 1.51, "band_gap_with_spin_orbit_eV": 1.44}, "structure": {"cell": {"a": 8.008, "c": 13.416}, "sites": [["Ca", "4c", 0, 0, 0], ["Ca", "16l", 0.1514, 0.6514, 0.137], ["As", "4a", 0, 0, 0.25], ["As", "8h", 0.3437, 0.8437, 0], ["F", "4b", 0, 0.5, 0.25]], "relaxed_in": "r²SCAN", "starting_structure": "a guess, made by putting other elements into another crystal's structure, and relaxing or resizing it with learned potentials"}, "ground_state": {"method": "r²SCAN", "program": "dft", "energy_above_hull_meV_per_atom": 0, "band_gap_eV": 1.35, "magnetic_order": "none"}, "notes_on_the_results": {"notes": ["The gap with spin–orbit coupling is HSE06's, less the 0.07 eV that the coupling takes from the gap in r²SCAN on this structure."]}, "run_times": {"this_property": ["HSE06 single point with band energies (18 atoms, 32 k-points, bands at 2 k-points): 42 s on 16 vCPUs (AMD EPYC).", "r²SCAN+SOC single point with band energies (18 atoms, 3×3×3 k-mesh, with a search for the band edges over many further k-points): 19 s on 16 vCPUs (AMD EPYC).", "Together these used 16 vCPU-minutes.", "Of these, the runs added for a study of the band edges with spin–orbit coupling (methods run: r²SCAN+SOC) used 5.1 vCPU-minutes.", "A calculation may also rest on runs that weren't added for it."]}}